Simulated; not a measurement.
{"formula": "Sb2P4O13", "space_group": "C2/c", "property": "Bader charges", "method": {"name": "r²SCAN+rVV10, with Bader's analysis of the density", "program": "our DFT code", "known_error": "In our tests on over 100 crystals, our DFT code's and VASP's mean charges of an element differed by 0.01 e in the median, and by about 0.3 e at most, in perchlorates, where our DFT code's match a calculation with all the electrons."}, "notes": ["Sites are numbered by element in the order of the structure's list, and are given only where an element's atoms differ by 0.05 e or more.", "A Bader charge is not an oxidation state: in a salt it's usually smaller, and in an alloy it also counts how the atoms share the space.", "Our own script averages the atoms' charges, and gives any maximum of the density on a bond between two like atoms of a non-metal or metalloid to those atoms.", "The values leave out spin–orbit coupling.", "The remaining notes are on the crystal's structure and ground state.", "The gap in r²SCAN+rVV10 is typically 20 to 30% too narrow, by our tests."], "values": {"mean_charges_e": {"Sb": 2.22, "P": 3.88, "O": -1.54}, "charges_of_unlike_sites_e": {"O1": -1.6, "O2": -1.53, "O3": -1.61, "O4": -1.49, "O5": -1.51, "O6": -1.52, "O7": -1.53}, "mean_basin_volumes_Å3": {"Sb": 17.3, "P": 2.8, "O": 15.3}}, "structure": {"cell": {"a": 11.96, "b": 6.713, "c": 13.45, "beta": 107.49}, "sites": [["Sb", "8f", 0.2016, 0.0108, 0.0728], ["P", "8f", 0.0136, 0.3759, 0.3621], ["P", "8f", 0.2266, 0.4905, 0.6612], ["O", "4e", 0, 0.2812, 0.25], ["O", "8f", 0.0042, 0.2162, 0.4343], ["O", "8f", 0.0929, 0.4712, 0.6601], ["O", "8f", 0.118, 0.484, 0.8893], ["O", "8f", 0.2009, -0.0037, 0.7241], ["O", "8f", 0.2442, 0.3245, 0.1034], ["O", "8f", 0.2513, 0.3088, 0.6053]], "relaxed_in": "r²SCAN+rVV10", "starting_structure": "a guess, made by putting other elements into another crystal's structure, and relaxing or resizing it with learned potentials"}, "ground_state": {"method": "r²SCAN+rVV10", "program": "our DFT code", "energy_above_hull_meV_per_atom": 0, "magnetic_order": "none"}, "notes_on_the_results": {"notes": ["The basins leave out 5% of the cell, where the density is under 0.001 electrons per bohr³."]}, "run_times": {"this_property": ["Our DFT code, r²SCAN+rVV10 single point with Bader charges (38 atoms, 72 k-points): 38 s on 16 vCPUs (AMD EPYC)."]}}